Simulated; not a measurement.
{"series": "Guests at the Σ13 (431)[-111] symmetric tilt boundary of Cu (fcc)", "what_changes": "the guest", "about": "These values are gathered from the members' own records, and the series may have further members that aren't given here. A pair of members is compared in the methods that have both. The methods disagree on it if two put it in opposite orders, each by more than any stated margin, and it's otherwise too close to tell if one is within that margin. Signs are counted likewise. A percentage is null where the mean size is within the margin. Agreement between methods doesn't show that they're right.", "quantities": [{"quantity": "segregation energy, in eV: the guest's lowest form at the boundary less its lowest in the bulk, so negative where it's bound", "methods_and_checks": [{"for": ["H", "C", "N", "O", "F", "Mg", "Al", "Si", "P", "S", "Cl", "Ti", "Ni", "Zn", "Zr", "Ru", "Pd", "Ag", "In", "Ta", "W", "Bi"], "about": "r²SCAN relaxations, from a learned potential's search, with the other methods as single points on those structures, scaled to their own lattices. They're at 0 K, with one guest in a small periodic cell. In our tests on 14 cases in metals, twice the area moved the lowest segregation energy by 0.04 eV on average (6% of the mean size, and at most 0.20 eV), and the change in the work of separation by 0.05 eV on average (5% of the mean size, and at most 0.39 eV). Harder searches on other potentials found a form over 0.05 eV lower, in the bulk or at the boundary, in none of 40 random cases, and on the faces in 1 of 40. This sort missed its lab check, of segregation energies in metals. Differences between guests' enthalpies in one metal were off by 0.43 eV, or 139% of their measured size. The median of three of our higher-energy boundaries stood for a polycrystal. Ours is the lowest site's energy at 0 K, while a measurement is made hot, and averages over many sites."}, {"for": ["Mn", "Co"], "about": "r²SCAN relaxations, from a learned potential's search, with the other methods as single points on those structures, scaled to their own lattices. They're at 0 K, with one guest in a small periodic cell. In our tests on 14 cases in metals, twice the area moved the lowest segregation energy by 0.04 eV on average (6% of the mean size, and at most 0.20 eV), and the change in the work of separation by 0.05 eV on average (5% of the mean size, and at most 0.39 eV). Harder searches on other potentials found a form over 0.05 eV lower, in the bulk or at the boundary, in none of 40 random cases, and on the faces in 1 of 40. This sort missed its lab check, of segregation energies in metals. Differences between guests' enthalpies in one metal were off by 0.43 eV, or 139% of their measured size. The median of three of our higher-energy boundaries stood for a polycrystal. Ours is the lowest site's energy at 0 K, while a measurement is made hot, and averages over many sites."}], "members": [{"member": "H", "r²SCAN": -0.2, "PBEsol": -0.18, "RPBE": -0.16}, {"member": "C", "r²SCAN": -0.85, "PBEsol": -0.87, "RPBE": -0.6}, {"member": "N", "r²SCAN": -0.76, "PBEsol": -0.77, "RPBE": -0.55}, {"member": "O", "r²SCAN": -1.21, "PBEsol": -1.24, "RPBE": -1.05}, {"member": "F", "r²SCAN": -1.35, "PBEsol": -1.27, "RPBE": -1.13}, {"member": "Mg", "r²SCAN": -0.76, "PBEsol": -0.79, "RPBE": -0.64}, {"member": "Al", "r²SCAN": -0.17, "PBEsol": -0.24, "RPBE": -0.11}, {"member": "Si", "r²SCAN": -0.36, "PBEsol": -0.36, "RPBE": -0.36}, {"member": "P", "r²SCAN": -0.87, "PBEsol": -0.83, "RPBE": -0.77}, {"member": "S", "r²SCAN": -1.09, "PBEsol": -1.01, "RPBE": -0.93}, {"member": "Cl", "r²SCAN": -1.25, "PBEsol": -1.12, "RPBE": -1.04}, {"member": "Ti", "r²SCAN": -0.64, "PBEsol": -0.64, "RPBE": -0.49}, {"member": "Mn", "r²SCAN": -0.43, "PBEsol": -0.28, "RPBE": -0.27}, {"member": "Co", "r²SCAN": -0.05}, {"member": "Ni", "r²SCAN": 0.02, "PBEsol": 0.02, "RPBE": 0.02}, {"member": "Zn", "r²SCAN": -0.19, "PBEsol": -0.2, "RPBE": -0.18}, {"member": "Zr", "r²SCAN": -1.41, "PBEsol": -1.39, "RPBE": -1.12}, {"member": "Ru", "r²SCAN": -0.12, "PBEsol": -0.12, "RPBE": 0.01}, {"member": "Pd", "r²SCAN": -0.33, "PBEsol": -0.31, "RPBE": -0.23}, {"member": "Ag", "r²SCAN": -0.64, "PBEsol": -0.61, "RPBE": -0.53}, {"member": "In", "r²SCAN": -0.92, "PBEsol": -0.94, "RPBE": -0.78}, {"member": "Ta", "r²SCAN": -0.81, "PBEsol": -0.82, "RPBE": -0.57}, {"member": "W", "r²SCAN": -0.47, "PBEsol": -0.5, "RPBE": -0.26}, {"member": "Bi", "r²SCAN": -1.47, "PBEsol": -1.5, "RPBE": -1.27}], "agreement": {"margin": 0.05, "PBEsol against r²SCAN": {"on_each_member's_sign": {"agree": 22, "disagree": 0, "too_close_to_tell": 1}, "on_each_pair's_order": {"agree": 233, "disagree": 1, "too_close_to_tell": 19}, "mean_difference": 0.0135, "mean_absolute_difference_as_percent_of_the_mean_size": 5.1, "mean_absolute_difference_in_changes_between_members_as_percent_of_their_mean_size": 10.7}, "RPBE against r²SCAN": {"on_each_member's_sign": {"agree": 21, "disagree": 0, "too_close_to_tell": 2}, "on_each_pair's_order": {"agree": 228, "disagree": 2, "too_close_to_tell": 23}, "mean_difference": 0.142, "mean_absolute_difference_as_percent_of_the_mean_size": 20.0, "mean_absolute_difference_in_changes_between_members_as_percent_of_their_mean_size": 18.2}}}, {"quantity": "change in the ideal work of separation, in eV for each guest, when the boundary is parted into two free faces, with the guest in its lowest form on or just under either face", "methods_and_checks": [{"for": ["H", "C", "N", "O", "F", "Mg", "Al", "Si", "P", "S", "Cl", "Ti", "Ni", "Zn", "Zr", "Ru", "Pd", "Ag", "In", "Ta", "W", "Bi"], "about": "r²SCAN relaxations, from a learned potential's search, with the other methods as single points on those structures, scaled to their own lattices. They're at 0 K, with one guest in a small periodic cell. In our tests on 14 cases in metals, twice the area moved the lowest segregation energy by 0.04 eV on average (6% of the mean size, and at most 0.20 eV), and the change in the work of separation by 0.05 eV on average (5% of the mean size, and at most 0.39 eV). Harder searches on other potentials found a form over 0.05 eV lower, in the bulk or at the boundary, in none of 40 random cases, and on the faces in 1 of 40. This sort passed its lab check, of the sign of a guest's effect on cohesion in metals. Most of those measurements are loose, and the size of the change is unchecked."}, {"for": ["Mn", "Co"], "about": "r²SCAN relaxations, from a learned potential's search, with the other methods as single points on those structures, scaled to their own lattices. They're at 0 K, with one guest in a small periodic cell. In our tests on 14 cases in metals, twice the area moved the lowest segregation energy by 0.04 eV on average (6% of the mean size, and at most 0.20 eV), and the change in the work of separation by 0.05 eV on average (5% of the mean size, and at most 0.39 eV). Harder searches on other potentials found a form over 0.05 eV lower, in the bulk or at the boundary, in none of 40 random cases, and on the faces in 1 of 40. This sort passed its lab check, of the sign of a guest's effect on cohesion in metals. Most of those measurements are loose, and the size of the change is unchecked."}], "members": [{"member": "H", "r²SCAN": -0.59, "PBEsol": -0.51, "RPBE": -0.5}, {"member": "C", "r²SCAN": 0.14, "PBEsol": 0.17, "RPBE": 0.17}, {"member": "N", "r²SCAN": -0.26, "PBEsol": -0.29, "RPBE": -0.32}, {"member": "O", "r²SCAN": -0.87, "PBEsol": -0.98, "RPBE": -0.96}, {"member": "F", "r²SCAN": -1.41, "PBEsol": -1.58, "RPBE": -1.46}, {"member": "Mg", "r²SCAN": -0.14, "PBEsol": -0.17, "RPBE": 0.12}, {"member": "Al", "r²SCAN": 0.02, "PBEsol": 0.07, "RPBE": 0.09}, {"member": "Si", "r²SCAN": -0.12, "PBEsol": -0.05, "RPBE": 0.04}, {"member": "P", "r²SCAN": -0.71, "PBEsol": -0.59, "RPBE": -0.54}, {"member": "S", "r²SCAN": -1.52, "PBEsol": -1.35, "RPBE": -1.36}, {"member": "Cl", "r²SCAN": -2.86, "PBEsol": -2.73, "RPBE": -2.73}, {"member": "Ti", "r²SCAN": 0.28, "PBEsol": 0.29, "RPBE": 0.16}, {"member": "Mn", "r²SCAN": 0.24, "PBEsol": 0.36, "RPBE": 0.29}, {"member": "Co", "r²SCAN": 0.02}, {"member": "Ni", "r²SCAN": -0.01, "PBEsol": -0.01, "RPBE": -0.01}, {"member": "Zn", "r²SCAN": -0.18, "PBEsol": -0.19, "RPBE": -0.13}, {"member": "Zr", "r²SCAN": 0.89, "PBEsol": 0.89, "RPBE": 0.64}, {"member": "Ru", "r²SCAN": 0.13, "PBEsol": 0.14, "RPBE": -0.01}, {"member": "Pd", "r²SCAN": 0.2, "PBEsol": 0.2, "RPBE": 0.14}, {"member": "Ag", "r²SCAN": -0.22, "PBEsol": -0.17, "RPBE": -0.23}, {"member": "In", "r²SCAN": -0.45, "PBEsol": -0.41, "RPBE": -0.35}, {"member": "Ta", "r²SCAN": 0.32, "PBEsol": 0.36, "RPBE": 0.14}, {"member": "W", "r²SCAN": 0.05, "PBEsol": 0.09, "RPBE": -0.12}, {"member": "Bi", "r²SCAN": -1.8, "PBEsol": -1.6, "RPBE": -1.37}], "agreement": {"margin": 0.05, "PBEsol against r²SCAN": {"on_each_member's_sign": {"agree": 19, "disagree": 0, "too_close_to_tell": 4}, "on_each_pair's_order": {"agree": 236, "disagree": 1, "too_close_to_tell": 16}, "mean_difference": 0.0352, "mean_absolute_difference_as_percent_of_the_mean_size": 11.3, "mean_absolute_difference_in_changes_between_members_as_percent_of_their_mean_size": 10.5}, "RPBE against r²SCAN": {"on_each_member's_sign": {"agree": 17, "disagree": 1, "too_close_to_tell": 5}, "on_each_pair's_order": {"agree": 214, "disagree": 9, "too_close_to_tell": 30}, "mean_difference": 0.0248, "mean_absolute_difference_as_percent_of_the_mean_size": 21.1, "mean_absolute_difference_in_changes_between_members_as_percent_of_their_mean_size": 20.2}}}]}